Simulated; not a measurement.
{"reaction": "Pt(CH3)2(cod) + SiH3N(CH3)2 → Pt(N(CH3)2)(CH3)(cod) + SiH3CH3", "what": "Exchange of ligands in the gas: CH3 on Pt changes places with N(CH3)2 on the Si of SiH3N(CH3)2.", "abbreviations": {"cod": "1,5-cyclooctadiene, C8H12"}, "about": "One reaction of two uncharged molecules in the gas. The first is a precursor for atomic layer or chemical vapour deposition, a fragment of one or the product of its earlier exchanges, and the other a co-reactant, etchant, by-product or radical that it may meet. Such reactions run where doses overlap, and are only analogues of those on a surface. The reaction was listed by rule, so the same pair may react faster in another way, and its molecules may never have been made. Each is taken as a monomer, though some, such as BH3 and many of Al's, dimerise. Formulas show which atoms are joined, and no multiple bonds.", "method": {"program": "PySCF 2.15.1, in Gaussian basis sets with density fitting. Elements beyond Kr have scalar-relativistic core potentials, and lighter ones no relativity.", "search": "The learned potential OrbMol-v2 searched each molecule's shapes, conformers and spins. It sought the path from random guesses with the bonds half made, and by drawing the free molecules together, and followed each saddle down on both sides. Isomers of one complex are taken to interconvert freely.", "structures": "The lowest few forms of each molecule and the lowest path's saddles were relaxed in ωB97X-D3(BJ), in def2-TZVP with def2-SVP on C and H. So were that path's intermediates, and the reactants' complex and the deepest one where the potential binds them by over 34 kJ/mol, in one whole spin. That functional also gave the harmonic vibrations (by finite differences), the dipoles, the Mayer bond orders and the Hirshfeld charges, whose free atoms are spherical, spin-restricted Hartree–Fock ones.", "energies": "Single points on those structures in def2-TZVPD, with no counterpoise correction. ωB97M-V is the main method, and each molecule has the spin that is lowest in it. Open shells are unrestricted, and so is a singlet saddle, pair's complex or molecule with a partly filled d shell, where ωB97X-D3(BJ) finds that lower. Those states were tested for stability only in that functional, from which the others start. The d⁰ molecules of Cr, Ru and Os were tested too, unless a doubt says otherwise, but are taken as open shells only where all four functionals prefer that by 8 kJ/mol or more, since exact exchange favours it. Other singlet molecules are restricted and untested. r²SCAN has no exact exchange, and usually puts barriers too low. Spin–orbit coupling is left out, but for the levels of free O, OH and halogen atoms, which are from separate first-order PBE0 runs in our DFT code.", "thermal_terms": "Ideal gases at 1 bar, of rigid rotors with unscaled harmonic vibrations, each in one conformer. The entropy of modes under about 100 cm⁻¹ is damped by Grimme's formula. All the methods share these terms.", "rates": "Transition-state theory from the free reactants over each saddle, with Eckart's tunnelling. That is in series with their meeting, as hard spheres 5 Å across, and with the products' parting, by detailed balance with such a meeting (or for a single product, with its falling apart at kT/h). They're forward rates, in the limit of high pressure, with any complex in a steady state. An error of 10 kJ/mol changes one eightfold at 300 °C. The shared entropies' error can be tenfold too, and isn't in the spread."}, "known_errors": ["Against measurements on small molecules, ωB97M-V missed three of our five marks. Its reaction enthalpies are off by 7 kJ/mol on average (8%) in 27 cases with no transition metal, which passed, and by 20 (24%) in 14 with one, which missed. Its 16 rates of abstraction are off threefold on average, which passed. Its 12 other rates are off twentyfold, and their changes between like cases by 106%, which missed. The worst are its only two of transition metals: Ti(NMe2)4 with NH3 is ten million times too slow, for no known reason, and Fe(CO)4 with H2, which changes spin, 20,000 times too fast. Its 20 activation energies are off by 7 kJ/mol (42%), which missed. In that order CCSD(T), which lacks that Ti case, is off by 6%, 16%, elevenfold, eightfold and 21%. Four more cases have no calculated rate. Nearly all the rates are of silanes and germanes, and none is of Mo, W, Ru, Rh or Ir, nor of an exchange between centres, a silylation, an addition to an oxo or a transfer of O.", "In 47 random cases with a rate, most of them small, a separate search from other random starts gave one over ten times higher in 1 (2%), by 300,000 times, and over ten times lower in 2.", "DFT refines only the potential's lowest saddle for a stage, unless that fails. "], "molecules": {"Pt(CH3)2(cod)": {"spin": "singlet", "reacting_bonds": ["Pt–C 2.06 Å, order 0.93"], "charges_e": ["Pt +0.36"], "dipole_D": 3.82, "symmetry_number": 2}, "SiH3N(CH3)2": {"spin": "singlet", "reacting_bonds": ["Si–N 1.72 Å, order 1.11"], "charges_e": ["Si +0.34"], "dipole_D": 1.06, "symmetry_number": 1}, "Pt(N(CH3)2)(CH3)(cod)": {"spin": "singlet", "reacting_bonds": ["Pt–N 2.00 Å, order 0.74"], "charges_e": ["Pt +0.41"], "dipole_D": 3.65, "symmetry_number": 1}, "SiH3CH3": {"spin": "singlet", "reacting_bonds": ["Si–C 1.87 Å, order 1.10"], "charges_e": ["Si +0.31"], "dipole_D": 0.83, "symmetry_number": 3}}, "reaction_enthalpy_at_298_K_kJ_mol": {"ωB97M-V": 52.5, "PW6B95-D3(BJ)": 45.1, "PBE0-D3(BJ)": 44.7, "r²SCAN-D4": 40.2, "range": "12.3 kJ/mol, 27% of their mean size", "signs": "agree"}, "of_which_zero_point_kJ_mol": 2.3, "reaction_entropy_at_298_K_J_mol_K": -29.9, "ωB97M-V_reaction_free_energy_at_1_bar_kJ_mol": {"100 °C": 63.7, "200 °C": 66.9, "300 °C": 70.1, "400 °C": 73.3}, "paths": [{"whole_spin": "singlet", "tries": 184, "path": "The lowest found. A lower one may exist.", "stages": [{"saddle_between": "the reactants' complex and the products' complex, by descents on the potential, whose saddle is like this one", "imaginary_mode_cm-1": "142i", "enthalpy_over_the_free_reactants_at_298_K_kJ_mol": {"ωB97M-V": 146.4, "PW6B95-D3(BJ)": 144.0, "PBE0-D3(BJ)": 144.3, "r²SCAN-D4": 148.6, "range": "4.6 kJ/mol, 3% of their mean size", "signs": "agree"}, "of_which_zero_point_kJ_mol": 11.5, "entropy_at_298_K_J_mol_K": -234.4, "parting": ["Pt–C 2.49 Å, order 0.38", "Si–N 1.87 Å, order 0.71"], "forming": ["Pt–N 2.21 Å, order 0.32", "Si–C 2.12 Å, order 0.70"], "charge_on_the_first_reactants_atoms_e": 0.22, "structure_Å": "Pt 0.00 0.00 0.00; C 1.31 0.93 -1.27; H 1.74 0.21 -1.97; H 2.13 1.41 -0.72; H 0.77 1.70 -1.83; C -1.82 1.54 -0.72; H -1.63 2.16 -1.61; H -2.73 1.92 -0.23; H -1.02 1.86 0.00; C -1.10 -1.52 1.44; H -1.82 -2.01 0.78; C -1.44 -0.26 1.84; H -2.38 0.14 1.45; C -0.80 0.55 2.94; H -1.24 0.26 3.91; H -1.07 1.61 2.78; C 0.73 0.44 2.98; H 1.05 -0.44 3.56; H 1.14 1.31 3.51; C 1.33 0.38 1.58; H 1.98 1.22 1.34; C 1.64 -0.86 0.90; H 2.51 -0.83 0.23; C 1.35 -2.24 1.44; H 2.14 -2.54 2.15; H 1.43 -2.94 0.59; C -0.04 -2.39 2.08; H 0.01 -2.16 3.16; H -0.36 -3.44 2.01; C -0.85 -2.37 -1.81; H 0.21 -2.63 -1.93; H -1.23 -2.84 -0.90; H -1.42 -2.79 -2.66; N -0.99 -0.91 -1.76; C -0.63 -0.39 -3.09; H -1.33 -0.79 -3.85; H -0.69 0.70 -3.11; H 0.39 -0.69 -3.37; Si -2.71 -0.25 -1.45; H -3.36 -0.53 -0.13; H -3.27 -1.51 -2.15; H -3.48 0.69 -2.34"}]}], "rates": {"°C": [100, 200, 300, 400], "log10_rate_constant_cm3_per_molecule_and_s": {"ωB97M-V": [-39.1, -34.6, -31.6, -29.5], "PW6B95-D3(BJ)": [-38.8, -34.3, -31.4, -29.3], "PBE0-D3(BJ)": [-38.8, -34.4, -31.4, -29.3], "r²SCAN-D4": [-39.4, -34.8, -31.8, -29.7], "range": [0.6, 0.5, 0.4, 0.4]}, "ωB97M-V_log10_chance_per_collision": [-29.6, -25.1, -22.2, -20.1], "ωB97M-V_limited_at_300_°C_by": "a saddle", "ωB97M-V_tunnelling_factor_at_the_highest_saddle": [1.0, 1.0, 1.0, 1.0]}, "run_times": ["search over shapes, conformers and spins, with the learned potential OrbMol-v2, 2 runs (29 to 34 atoms): 180 to 247 s each on 16 vCPUs (AMD EPYC).", "ωB97X-D3(BJ) relaxations and vibrations, and single points in four functionals, in PySCF (29 atoms): 2,460 s on 8 vCPUs (AMD EPYC).", "search over shapes, conformers and spins, with the learned potential OrbMol-v2, 2 runs (8 to 13 atoms): 14 to 20 s each on 4 vCPUs (AMD EPYC, Intel Xeon).", "ωB97X-D3(BJ) relaxations and vibrations, and single points in four functionals, in PySCF, 2 runs (8 to 13 atoms): 72 to 245 s each on 4 vCPUs (AMD EPYC).", "ωB97X-D3(BJ) relaxations and vibrations, and single points in four functionals, in PySCF (34 atoms): 3,418 s on 16 vCPUs (AMD EPYC).", "search for a reaction's path, with the learned potential OrbMol-v2, 2 runs (42 atoms): 3,244 to 4,802 s each on 16 vCPUs (AMD EPYC).", "ωB97X-D3(BJ) saddle search and vibrations, and single points in four functionals, in PySCF (42 atoms): 10,568 s on 16 vCPUs (AMD EPYC)."]}